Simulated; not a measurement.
{"material": "amorphous As₂₆Ge₁₅Te₅₉", "family": "chalcogenide glasses", "design": {"Ge": 15, "As": 26, "Sb": 0, "Si": 0, "Ga": 0, "chalcogens": {"Te": 100}}, "nominal_atomic_percent": {"As": 26, "Ge": 15, "Te": 59.0}, "method": "One small cell of this glass, which a learned potential quenched from the melt. r²SCAN-D3 in the DFT code relaxed the atoms without spin, in a cell whose volume the potential had set, and HSE06 was run on the result. A gap lies between a cell's highest filled and lowest empty levels at Γ. The gap without tail states leaves about four orbitals per hundred atoms out of each band. The formation energy is from the elements' crystals, with no correction. The quench is many orders of magnitude faster than any real melt's, and the glass has no hydrogen or pores, so a deposited film may be denser or lighter. This composition may crystallise or unmix when it is really melted. In tests r²SCAN-D3 lowered the potential's resting cells by 20 to 75 meV/atom, so the potential's structures are approximate.", "check_against_measurements": "None of these values has been checked against measurements.", "atoms_in_the_cell": {"As": 22, "Ge": 12, "Te": 49}, "shows_crystalline_order": false, "formation_energy_ev_per_atom": 0.079, "r2scan_gap_ev": 0.679, "r2scan_gap_without_tail_states_ev": 1.093, "hse06_gap_ev": 0.951, "hse06_gap_without_tail_states_ev": 1.428, "relaxation": {"converged": true, "steps": 21, "energy_change_ev": -3.068, "largest_force_left_ev_per_angstrom": 0.061}, "structure_from_the_learned_potential": {"cubic_cell_side_angstrom": 14.059, "positions_angstrom": {"As": [[8.106, 9.944, 11.004], [6.42, 4.597, 2.306], [7.946, 6.502, 2.986], [7.4, 7.321, 8.188], [4.813, 0.583, 1.849], [2.127, 3.352, 6.812], [11.991, 10.278, 5.854], [13.538, 12.945, 13.283], [6.891, 10.765, 8.996], [7.111, 9.766, 4.929], [1.532, 0.231, 4.414], [0.022, 7.556, 5.379], [4.393, 8.093, 3.41], [6.326, 4.236, 9.557], [7.621, 13.361, 13.256], [2.441, 0.214, 11.379], [4.694, 12.703, 4.6], [6.384, 7.392, 4.737], [12.409, 8.178, 7.119], [7.39, 7.555, 10.697], [12.088, 12.806, 2.899], [0.171, 9.978, 4.787]], "Ge": [[12.41, 7.377, 3.572], [10.536, 9.318, 1.078], [6.027, 11.486, 13.71], [6.183, 0.939, 12.097], [2.576, 5.93, 9.561], [1.912, 7.0, 11.819], [12.778, 1.909, 4.968], [7.245, 0.417, 1.405], [12.575, 6.664, 13.963], [13.295, 1.749, 10.943], [3.635, 5.163, 5.98], [5.181, 7.995, 1.051]], "Te": [[3.949, 12.308, 1.001], [8.417, 12.955, 3.194], [12.534, 4.166, 10.636], [10.162, 1.521, 13.078], [8.578, 9.601, 7.226], [13.331, 8.675, 1.463], [9.969, 6.352, 13.95], [10.405, 9.01, 4.104], [3.324, 0.107, 6.303], [11.699, 10.156, 12.482], [7.26, 9.612, 1.025], [4.921, 10.123, 11.737], [1.359, 11.904, 11.741], [11.588, 4.944, 3.119], [0.496, 4.904, 8.22], [1.867, 4.66, 13.055], [5.884, 2.297, 7.831], [11.65, 1.361, 2.655], [2.965, 5.927, 3.539], [0.341, 12.398, 1.672], [4.886, 13.809, 10.169], [0.048, 9.315, 8.79], [11.796, 3.184, 7.021], [7.847, 13.205, 9.028], [8.287, 2.848, 1.567], [9.483, 5.754, 8.086], [5.982, 4.004, 5.671], [1.101, 2.976, 4.345], [13.847, 4.669, 0.943], [9.545, 1.649, 6.352], [10.46, 12.082, 0.895], [10.217, 13.235, 7.409], [4.9, 10.569, 6.117], [3.967, 3.986, 10.715], [13.5, 13.644, 5.9], [1.496, 10.761, 6.942], [9.674, 6.275, 11.006], [9.31, 5.138, 4.804], [7.832, 2.809, 11.272], [3.881, 7.174, 7.658], [3.13, 8.916, 13.627], [4.464, 2.026, 13.743], [1.014, 0.842, 9.259], [13.355, 7.574, 11.624], [0.322, 1.424, 13.334], [11.165, 0.231, 10.872], [5.854, 5.739, 14.056], [6.869, 14.042, 5.255], [10.541, 9.978, 9.953]]}}, "structure_relaxed_by_dft": {"cubic_cell_side_angstrom": 14.059, "positions_angstrom": {"As": [[8.022, 9.795, 10.771], [6.374, 4.463, 2.287], [7.745, 6.525, 2.842], [7.09, 6.837, 8.238], [4.936, 0.557, 2.128], [2.346, 3.188, 6.663], [12.087, 10.182, 6.095], [13.759, 12.848, 13.528], [6.704, 10.637, 8.856], [6.885, 9.708, 4.778], [1.44, 14.034, 4.843], [0.564, 8.094, 4.856], [4.306, 7.997, 2.985], [6.089, 4.228, 9.519], [7.797, 13.632, 13.401], [2.47, 0.426, 11.671], [4.533, 12.663, 4.845], [6.124, 7.356, 4.545], [12.817, 7.815, 6.539], [7.121, 7.473, 10.685], [11.992, 12.893, 2.923], [0.298, 10.58, 5.141]], "Ge": [[12.834, 8.012, 3.124], [10.748, 9.764, 0.022], [6.198, 11.7, 13.876], [6.152, 1.088, 12.33], [2.225, 5.765, 9.406], [1.405, 7.291, 11.311], [12.032, 1.594, 5.374], [7.353, 0.483, 1.622], [12.282, 6.578, 13.682], [13.301, 1.727, 11.348], [3.772, 5.031, 5.742], [5.496, 7.832, 0.761]], "Te": [[4.386, 12.099, 1.658], [8.451, 12.764, 3.174], [11.973, 3.927, 10.778], [9.907, 1.936, 13.402], [8.182, 9.279, 7.096], [13.384, 8.848, 0.618], [9.715, 6.24, 13.987], [11.002, 9.781, 3.753], [3.21, 13.87, 6.803], [11.885, 10.597, 11.715], [7.476, 9.558, 0.662], [5.014, 10.708, 11.722], [1.95, 12.012, 12.379], [11.896, 5.52, 3.176], [0.464, 4.849, 7.501], [2.17, 5.638, 13.417], [5.852, 2.349, 7.735], [11.838, 1.551, 2.758], [3.099, 5.659, 3.235], [0.376, 12.392, 1.983], [4.759, 0.051, 10.327], [13.993, 8.825, 8.638], [12.081, 3.036, 7.6], [7.812, 13.012, 9.257], [8.45, 2.812, 2.19], [9.352, 5.608, 8.074], [6.201, 4.078, 5.635], [1.288, 2.575, 4.369], [13.896, 4.818, 0.651], [9.792, 1.186, 6.782], [10.669, 12.475, 0.688], [10.236, 12.612, 7.964], [4.539, 10.227, 5.821], [3.784, 4.102, 10.703], [13.337, 13.58, 6.267], [1.415, 10.935, 7.484], [9.355, 6.139, 11.061], [9.543, 5.89, 4.689], [7.673, 3.077, 11.502], [3.513, 7.02, 7.455], [3.695, 8.599, 13.035], [4.359, 1.941, 0.019], [0.89, 0.802, 9.574], [12.835, 6.68, 11.097], [0.128, 1.395, 13.768], [10.982, 0.602, 11.17], [6.244, 5.498, 13.901], [6.919, 13.567, 5.412], [10.432, 9.688, 9.545]]}}, "run_times": ["a learned potential's quench at 0.5 K/ps in LAMMPS, 4 melts to a run, 4 runs (400 atoms): 5,879 to 6,152 s each on 4 vCPUs (AMD EPYC).", "a learned potential's quench of 6 small cells in LAMMPS (78 atoms): 169 s on 4 vCPUs (AMD EPYC).", "r²SCAN-D3 relaxation, 6 runs (78 to 83 atoms): 156 to 1,014 s each on 16 vCPUs (Intel Xeon).", "r²SCAN-D3 single point, 6 runs (78 to 83 atoms): 14 to 27 s each on 16 vCPUs (Intel Xeon).", "HSE06 single point, 6 runs (78 to 83 atoms): 45 to 103 s each on 16 vCPUs (Intel Xeon)."]}